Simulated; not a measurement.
{"property": "binding of a point defect to a dislocation", "host": "Mo", "host_structure": "bcc", "dislocation": "1/2⟨111⟩ edge dislocation", "burgers_vector": "1/2⟨111⟩, 2.71 Å long", "line": "⟨112⟩", "glide_plane": "{110}", "defect": "P in place of Mo", "series": ["Substitutes for Mo, and its vacancy, at the 1/2⟨111⟩ edge dislocation in Mo, by defect", "P in place of Mo at the dislocations of Mo, by dislocation", "Substitutional P at the 1/2⟨111⟩ edge dislocation in bcc elements, by host"], "definition": "The defect's energy in the perfect crystal less that at its best place found at the core, each over the same cell without it, so that a positive value means attraction. The defect is defined by the atoms added and removed, and may take any shape.", "cell": "A periodic cell of 609 atoms, 7.7 Å long along the line, has two straight dislocations of opposite sign. Each lies 24 Å from the nearest other, and the cell was strained to cancel its mean normal stresses across the line, which leaves shear stresses of up to 0.1 GPa. One dislocation takes the defect.", "method": "Plane-wave PAW DFT in our DFT code, at 0 K, with no vibrations or spin–orbit coupling. Every run has a cutoff of 330 eV (the middle of its fade, and below the program's default for many elements) and Gaussian smearing of 0.25 eV. PBEsol relaxed the structures, at its own lattice. The values in r²SCAN and RPBE are single points on those, scaled to each one's own volume. Each supercell's energy follows our DFT code's search for lower electronic states, magnetic ones included. The reference is a perfect supercell of 216 atoms with the same length along the line. Forces are under 0.02 eV/Å, with the atoms over 11 Å across the line from the defect held, on a 1×1×2 k-mesh that is shifted by a quarter step. Half-shifted meshes of 2×2×8 and 3×3×8 in the two cells, run from the same moments with no new search, change PBEsol's binding by +0.08 eV, which is added to each method's value. They also decide between places within 0.08 eV.", "search": "At the core the learned potential PET-MAD made 48 relaxations, from unlike sites and from random leaps. DFT relaxed 6 structures: the lowest of those and some sites picked for their strain or bonding. The perfect crystal was searched likewise, with 1 in DFT.", "known_errors": "This kind of calculation narrowly missed its check against measurements. r²SCAN gave 9 of 13 bindings within a factor of 1.5 (median error 18%), while H in Al, N in Fe, O in Ta and Ag in Al were 36 to 70% too weak. Differences between like cases had 13 of 16 signs right, but a median error of 53%, where 50% was allowed. That covers only the hosts Al, Fe, Ni, Cu, Ag, Ta and W. In a test with embedded-atom potentials, this cell bound a vacancy 6% more strongly in W and 2% more strongly in Fe than a cell over twice as wide. In 5 DFT repeats, a line at least half as long again changed the binding by 0.015 eV (3%) on average. In 11 random cases, a search twice as wide and from another seed changed none by over 0.03 eV (3%). On nine bindings in Al, Cu, Mo and W, eight of them in smaller cells, r²SCAN in VASP differed by 0.012 eV (2%) on average, and by at most 0.035 eV (9%). On 27 in Al, Nb and Ta it differed by 0.029 eV (4%) on average, and most for Fe, whose moments differed too: by 0.12 eV (14%) in Ta, and by 0.23 eV in Nb, where our DFT code found no binding. In 58 tests of r²SCAN, PBEsol and RPBE on small cells, these settings gave forces within 0.5% of those at 600 eV with the default cores.", "binding_energy_eV": {"PBEsol": 1.6, "r²SCAN": 1.76, "RPBE": 1.6}, "agreement": "All find attraction. They span 0.16 eV, or 10% of their mean size.", "by_place": {"about": "PBEsol's binding at each unlike place that it relaxed, on the relaxations' mesh, plus the finer meshes' change of the best place's binding. So the other rows can be 0.1 eV off.", "columns": ["x from the core's middle (Å)", "y", "the clean site's volume (% over the crystal's)", "nearest atoms", "binding (eV)"], "rows": [[-0.2, -0.7, -3.3, "10 Mo at 2.38–2.97 Å", 1.6], [0.7, -0.7, -3.4, "9 Mo at 2.37–2.93 Å", 1.58], [-1.9, -0.7, -2.7, "10 Mo at 2.37–2.96 Å", 1.42], [0.7, 1.8, 15.5, "8 Mo at 2.47–2.97 Å", 0.58], [-0.2, -2.9, -4.9, "14 Mo at 2.53–3.14 Å", 0.53], [-4.7, -13.9, 0.0, "14 Mo at 2.68–3.15 Å", -0.01, "between the dislocations"]]}, "structures_in_PBEsol": {"about": "Of the main states. Atoms are given in Å from the guest, with z along the line, and at the core y normal to {110}. The crystal's nearest neighbours are 2.71 Å apart. A Löwdin charge depends on its basis, and suits only a comparison of the two places.", "clean_core": {"atoms_unlike_the_crystal's_by_common_neighbour_analysis_in_7.67_ang_of_line": {"other": 12}}, "at_the_core": {"ang_from_the_core's_middle": 0.7, "side": "the extra half-plane's (compressed)", "clean_site's_Voronoi_volume_percent_over_the_crystal's": -3.3, "nearest_atoms": "10 Mo at 2.38–2.97 Å", "ang_off_its_site": 0.06, "host_atoms_that_moved_over_0.3_bonds": 0, "Lowdin_charge_e": -0.11, "moment_added_to_the_cell_muB": 0.0, "atoms": ["P 0.00 0.00 0.00", "Mo 2.37 0.19 0.08", "Mo -2.37 0.20 -0.06", "Mo 0.85 -2.14 -1.25", "Mo -0.86 -2.14 1.26", "Mo -0.81 0.06 -2.57", "Mo 0.81 0.05 2.58", "Mo 0.53 2.36 1.24", "Mo -0.59 2.37 -1.23", "Mo 1.60 0.11 -2.48", "Mo -1.60 0.12 2.50", "Mo -1.72 -2.12 -1.29", "Mo 1.71 -2.13 1.30", "Mo 2.68 2.49 -1.24", "Mo -2.71 2.51 1.26"]}, "in_the_perfect_crystal": {"nearest_atoms": "14 Mo at 2.69–3.13 Å", "ang_off_its_site": 0.0, "host_atoms_that_moved_over_0.3_bonds": 0, "Lowdin_charge_e": -0.17, "moment_added_to_the_cell_muB": 0.0, "atoms": ["P 0.00 0.00 0.00", "Mo 0.89 -2.19 -1.27", "Mo -0.90 2.19 1.27", "Mo -0.90 -2.19 1.27", "Mo 2.69 0.00 0.01", "Mo 0.90 2.20 -1.27", "Mo 0.89 0.00 2.54", "Mo -2.69 0.00 -0.01", "Mo -0.90 0.00 -2.54", "Mo 1.80 -2.21 1.28", "Mo -1.80 2.21 -1.28", "Mo 1.80 2.21 1.28", "Mo -1.80 -2.21 -1.28", "Mo 1.80 0.00 -2.56", "Mo -1.80 0.00 2.56"]}}, "run_times": ["PBEsol relaxation of the host alone in the dipole's cell, with a search for lower electronic states, in our DFT code (609 atoms): 185 s on one H200.", "a search of a defect's sites and shapes, with the learned potential PET-MAD, 2 runs (216 to 609 atoms): 68 to 211 s each on 16 vCPUs (AMD EPYC, Intel Xeon).", "PBEsol relaxation of the defect in the dipole's cell, with a search for lower electronic states, in our DFT code, 5 runs (609 atoms): 153 to 179 s each on one H200.", "PBEsol relaxation of the defect in the dipole's cell, with a search for lower electronic states, in our DFT code (609 atoms): 172 s on one H100.", "PBEsol single point of the host alone in the dipole's cell, on a finer mesh, in our DFT code (609 atoms): 98 s on one H100.", "PBEsol single point of the defect in the dipole's cell, on a finer mesh, in our DFT code, 2 runs (609 atoms): 76 to 78 s each on one H200.", "r²SCAN single point of the defect in the dipole's cell, with a search for lower electronic states, in our DFT code (609 atoms): 351 s on one H100.", "r²SCAN single point of the host alone in the dipole's cell, with a search for lower electronic states, in our DFT code (609 atoms): 339 s on one H100.", "RPBE single point of the defect in the dipole's cell, with a search for lower electronic states, in our DFT code (609 atoms): 146 s on one H200.", "RPBE single point of the host alone in the dipole's cell, with a search for lower electronic states, in our DFT code (609 atoms): 151 s on one H200.", "PBEsol relaxation of the host alone in the perfect supercell, with a search for lower electronic states, in our DFT code (216 atoms): 730 s on 16 vCPUs (AMD EPYC).", "PBEsol relaxation of the defect in the perfect supercell, with a search for lower electronic states, in our DFT code (216 atoms): 1,028 s on 16 vCPUs (Intel Xeon).", "PBEsol single point of the host alone in the perfect supercell, on a finer mesh, in our DFT code (216 atoms): 25 s on one H200.", "PBEsol single point of the defect in the perfect supercell, on a finer mesh, in our DFT code (216 atoms): 23 s on one H100.", "r²SCAN single point of the defect in the perfect supercell, with a search for lower electronic states, in our DFT code (216 atoms): 2,471 s on 16 vCPUs (AMD EPYC).", "r²SCAN single point of the host alone in the perfect supercell, with a search for lower electronic states, in our DFT code (216 atoms): 1,361 s on 16 vCPUs (AMD EPYC).", "RPBE single point of the defect in the perfect supercell, with a search for lower electronic states, in our DFT code (216 atoms): 1,081 s on 16 vCPUs (AMD EPYC).", "RPBE single point of the host alone in the perfect supercell, with a search for lower electronic states, in our DFT code (216 atoms): 723 s on 16 vCPUs (AMD EPYC)."]}